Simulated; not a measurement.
{"formula": "BaLa2TeO7", "space_group": "P2_1/c", "property": "Bader charges", "method": {"name": "r²SCAN, with Bader's analysis of the density", "program": "our DFT code", "known_error": "In our tests on over 100 crystals, our DFT code's and VASP's mean charges of an element differed by 0.01 e in the median, and by about 0.3 e at most, in perchlorates, where our DFT code's match a calculation with all the electrons."}, "notes": ["A Bader charge is not an oxidation state: in a salt it's usually smaller, and in an alloy it also counts how the atoms share the space.", "Our own script averages the atoms' charges, and gives any maximum of the density on a bond between two like atoms of a non-metal or metalloid to those atoms.", "The values leave out spin–orbit coupling.", "The remaining notes are on the crystal's structure and ground state.", "The gap in r²SCAN is typically 20 to 30% too narrow, by our tests."], "values": {"mean_charges_e": {"Ba": 1.6, "La": 2.18, "Te": 3.38, "O": -1.33}, "mean_basin_volumes_Å3": {"Ba": 22.8, "La": 18.0, "Te": 8.4, "O": 13.7}}, "structure": {"cell": {"a": 8.933, "b": 5.83, "c": 12.974, "beta": 105.3}, "sites": [["Ba", "4e", 0.0155, 0.0175, 0.3644], ["La", "4e", 0.302, 0.5117, 0.4186], ["La", "4e", 0.4346, 0.0103, 0.631], ["Te", "4e", 0.2185, 0.0212, 0.1628], ["O", "4e", 0.0019, 0.014, 0.1556], ["O", "4e", 0.1935, 0.2428, 0.0469], ["O", "4e", 0.2043, 0.737, 0.5658], ["O", "4e", 0.2433, 0.2171, 0.758], ["O", "4e", 0.2609, 0.6791, 0.7864], ["O", "4e", 0.4403, 0.0339, 0.1782], ["O", "4e", 0.4949, 0.2364, 0.4931]], "relaxed_in": "r²SCAN", "starting_structure": "a guess, made by putting other elements into another crystal's structure, and relaxing or resizing it with learned potentials"}, "ground_state": {"method": "r²SCAN", "program": "our DFT code", "energy_above_hull_meV_per_atom": 0, "magnetic_order": "none"}, "run_times": {"this_property": ["Our DFT code, r²SCAN single point with Bader charges (44 atoms, 72 k-points): 53 s on 16 vCPUs (AMD EPYC)."]}}